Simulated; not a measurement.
{"formula": "Nb3O5", "space_group": "Cc", "property": "Bader charges", "method": {"name": "r²SCAN, with Bader's analysis of the density", "program": "our DFT code", "known_error": "In our tests on over 100 crystals, our DFT code's and VASP's mean charges of an element differed by 0.01 e in the median, and by about 0.3 e at most, in perchlorates, where our DFT code's match a calculation with all the electrons."}, "notes": ["Sites are numbered by element in the order of the structure's list, and are given only where an element's atoms differ by 0.05 e or more.", "A Bader charge is not an oxidation state: in a salt it's usually smaller, and in an alloy it also counts how the atoms share the space.", "Our own script averages the atoms' charges, and gives any maximum of the density on a bond between two like atoms of a non-metal or metalloid to those atoms.", "The remaining notes are on the crystal's structure and ground state.", "r²SCAN can choose the wrong magnetic order, or give one to a crystal that really has none."], "caution": "The crystal's structure or ground state is in some doubt; see the notes after the results.", "structure": {"cell": {"a": 10.638, "b": 5.107, "c": 7.794, "beta": 116.32}, "sites": [["Nb", "4a", 0, 0.0205, 0], ["Nb", "4a", 0.1033, 0.4645, 0.1779], ["Nb", "4a", 0.2176, 0.0091, 0.3718], ["O", "4a", 0.0056, 0.1523, 0.2572], ["O", "4a", 0.1104, 0.3185, 0.9321], ["O", "4a", 0.1991, 0.1718, 0.6224], ["O", "4a", 0.3054, 0.3452, 0.3462], ["O", "4a", 0.4191, 0.1577, 0.0308]], "relaxed_in": "r²SCAN", "starting_structure": "a guess, made by putting other elements into another crystal's structure, and relaxing or resizing it with learned potentials"}, "values": {"mean_charges_e": {"Nb": 2.11, "O": -1.27}, "charges_of_unlike_sites_e": {"Nb1": 2.16, "Nb2": 2.04, "Nb3": 2.13, "O1": -1.25, "O2": -1.29, "O3": -1.3, "O4": -1.24, "O5": -1.27}, "mean_basin_volumes_Å3": {"Nb": 10.9, "O": 12.4}}, "ground_state": {"method": "r²SCAN", "program": "our DFT code", "energy_above_hull_meV_per_atom": 116, "magnetic_order": "antiferromagnetic"}, "notes_on_the_results": {"notes": ["The remaining notes are on the crystal's structure and ground state.", "Another structure of this formula, one built by analogy in space group P2_1/c, lies 30 meV per atom below the crystal.", "In r²SCAN, a gap as narrow as this crystal's is often half the real one, or less."]}, "run_times": {"this_property": ["Our DFT code, r²SCAN single point with Bader charges (32 atoms, 96 k-points, spin-polarised): 83 s on 16 vCPUs (AMD EPYC)."]}}